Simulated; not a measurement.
{"material": "I-42d ZnSnSb₂(110) on P4mm BaTiO₃(210)", "family": "junctions of semiconductors and insulators", "design": {"substrate": "BaTiO3", "film": "ZnSnSb2", "fit": 1}, "method": "One abrupt interface between two stoichiometric slabs in vacuum, at 0 K, with the film strained to the substrate. Indices are on the axes of each space group's standard setting. Each crystal was relaxed beforehand in r²SCAN+rVV10 in VASP. The learned potential PET-MAD ranked its faces and endings, and with D3 chose the arrangement, and but for magnetic metals and some other magnets set the film's thinning and inner displacements and each slab's far face, which DFT holds as they are. r²SCAN+rVV10 in our DFT code (PAW, 480 eV, dipole correction) relaxed up to 6 Å on each side of the interface, and the same atoms of each slab alone, for up to three pairs of endings. The values are those of the pair with the highest work of separation less the cost of its two cuts, which is the potential's less what the bare slabs gain in DFT. Band edges are those of the unstrained bulk crystals in HSE06, plus any spin–orbit shift from r²SCAN in VASP, lined up by the atoms' potentials in each slab's middle, and followed to the interface along any field there.", "check_against_measurements": {"summary": "The valence offsets were compared with published measurements on 103 pairs, whatever face was measured, and the conduction offsets on 40, many of them derived from measured gaps. They were 0.91 and 0.93 eV off (root mean square). Half of the valence offsets were within 0.38 eV, but 19 missed by over 1 eV, and the worst by 3.9 eV. Sorted afterwards, those with a face that is said to be made neutral by a partly filled plane, or with a warning of a field, did no better than predicting no change, and those with a gap of over 6 eV were about 1.2 eV off. The work and the dipole are unchecked. About a fifth of the library was added after this comparison: most of its magnets, ordered alloys and semimetals, every crystal of over 24 atoms, and those with Pr, Nd or a noble gas.", "properties": {"valence offset": {"bar": "missed, with a mean error in a change of 0.92 eV, against a bar of 0.35 and 1.76 for predicting no change", "least_change_taken_as_resolved": "0.95 eV"}, "conduction offset": {"bar": "missed, with a mean error in a change of 0.70 eV, against a bar of 0.35 and 1.42 for predicting no change", "least_change_taken_as_resolved": "0.95 eV"}}}, "known_limit": "Our DFT code often warns that a k-mesh, which is shifted off Γ, lacks the crystal's symmetry. For 107 bulk crystals with that warning, the HSE06 gaps were within 0.1 eV of VASP's. Its effect on the slabs is untested.", "warnings": ["Nothing tests how far the two crystals would react in time, or whether this interface could be grown. Other faces, endings or oxygen contents can give very different values."], "caution": "Some of these results are doubtful; see the notes after them.", "substrate": {"formula": "BaTiO3", "space_group": "P4mm", "lattice_lengths_A": [3.976, 3.976, 4.038], "face": "(210)", "cells_in_the_ending": 1, "outer_planes_before_relaxing": "TiO₂, BaO at 0.9 Å, TiO₂ at 1.8 Å, BaO at 2.7 Å", "on_the_relaxed_bare_face": "each element's outermost atom lies at a depth of 0.0 Å for O, 0.4 Å for Ti and 1.1 Å for Ba", "hse06_gap_eV": 3.28, "r2scan_rvv10_gap_without_spin_orbit_coupling_eV": 2.21, "spin_orbit_coupling_included": true, "bare_ionisation_energy_eV": 6.37, "bare_electron_affinity_eV": 3.09}, "film": {"formula": "ZnSnSb2", "space_group": "I-42d", "lattice_lengths_A": [6.287, 6.287, 12.616], "face": "(110)", "cells_in_the_ending": 1, "outer_planes_before_relaxing": "ZnSnSb₂, ZnSnSb₂ at 2.3 Å", "on_the_relaxed_bare_face": "each element's outermost atom lies at a depth of 0.0 Å for Sb, 0.8 Å for Sn and 0.9 Å for Zn", "note": "The lattice lengths are the unstrained crystal's, and the bare levels the strained film's.", "hse06_gap_eV": 0.36, "r2scan_rvv10_gap_without_spin_orbit_coupling_eV": 0.23, "spin_orbit_coupling_included": true, "bare_ionisation_energy_eV": 4.56, "bare_electron_affinity_eV": 4.2}, "fit": "2 cells of ZnSnSb₂(110) on 3 of BaTiO₃(210), with [1-10] along [1-20], in 107.7 Å² and 245 atoms; the film is strained by +0.0% and −4.0% in the plane and +1.9% along its normal", "values": {"valence_offset_eV": 3.17, "conduction_offset_eV": 0.25, "work_of_separation_J_per_m2": 0.77, "shortest_distance_across_A": 2.04, "interface_dipole_eV": 1.36, "alignment": "staggered (type II), with the lower conduction edge in BaTiO₃ and the higher valence edge in ZnSnSb₂"}, "standard_errors": {"work_of_separation_J_per_m2": 0.01, "valence_offset_eV": 0.34, "conduction_offset_eV": 0.34, "interface_dipole_eV": 0.4, "shortest_distance_across_A": 0.04}, "definitions": {"valence_offset_eV": "The film's valence edge less the substrate's.", "conduction_offset_eV": "The film's conduction edge less the substrate's.", "work_of_separation_J_per_m2": "The energy to part the interface into two relaxed slabs, with the film still strained.", "shortest_distance_across_A": "The shortest distance between an atom of the substrate and one of the film.", "interface_dipole_eV": "How far joining raises the film's levels against the substrate's, from where a common vacuum level puts them.", "standard_errors": "Rough allowances for tied endings, a field in a slab, charge in r²SCAN's bands or a semimetal's gap on the k-mesh. They aren't statistical, and leave out the method's own error."}, "search": ["the learned potential PET-MAD, with D3's dispersion, relaxed 64 placings of 2 pairs of endings, and has a work of separation of 0.77 J/m² for this one", "BaTiO₃ ends, before relaxing and in one cell of its face, in TiO₂, BaO at 0.9 Å, TiO₂ at 1.8 Å, BaO at 2.7 Å", "ZnSnSb₂ ends, before relaxing and in one cell of its face, in ZnSnSb₂, ZnSnSb₂ at 2.3 Å"], "other_endings": ["in the same DFT with BaTiO₃ ending in BaO, TiO₂ at 0.9 Å, BaO at 1.8 Å, TiO₂ at 2.7 Å, which ranks 0.03 J/m² behind: valence offset +2.62 eV, conduction offset −0.30 eV, dipole +2.05 eV and work of separation 0.74 J/m², with a bare ionisation energy of 5.13 eV for BaTiO₃ and Zn–O nearest across (its joined cell's furthest atom, of Zn, moved 0.97 Å)", "another pair of endings ties with the first, in this ranking or in the potential's alone, so its values could have come first"], "bonding": "shortest distance across 2.04 Å (Zn–O, the film's atom first); contacts within 1.17 times their covalent radii and 0.7 Å of both atoms' shortest: Zn–O 0.9 per nm² at 2.04 Å, Sn–O 1.9 per nm² at 2.07–2.14 Å, Sb–Ti 1.9 per nm² at 2.91–3.15 Å, Zn–Ti 0.9 per nm² at 3.06 Å, Sb–Ba 1.9 per nm² at 3.32–3.38 Å", "structure": {"cell_A": [[0.0, 8.891, 0.0], [-12.114, 0.0, 0.0], [0.0, 0.0, 56.0]], "symbols": "Ba O Ti O O Ba O Ti O O Ba O Ti O O Ba O Ti O O Ba O Ti O O Ba O Ti O O Ba O Ti O O Ba O Ti O O Ba O Ti O O Ba O Ti O O Ba O Ti O O Ba O Ti O O Ba O Ti O O Ba O Ti O O Ba O Ti O O Ba O Ti O O Ba O Ti O O Ba O Ti O O Ba O Ti O O Ba O Ti O O Ba O Ti O O Ba O Ti O O Ba O Ti O O Ba O Ti O O Ba O Ti O O Ba O Ti O O Ba O Ti O O Ba O Ti O O Ba O Ti O O Ba O Ti O O Ba O Ti O O Ba O Ti O O Ba O Ti O O Sb Zn Sn Sb Sb Zn Sn Sb Sb Zn Sn Sb Sb Zn Sn Sb Sb Zn Sn Sb Sb Zn Sn Sb Sb Zn Sn Sb Sb Zn Sn Sb Sb Zn Sn Sb Sb Zn Sn Sb Sb Zn Sn Sb Sb Zn Sn Sb Sb Zn Sn Sb Sb Zn Sn Sb Sb Zn Sn Sb Sb Zn Sn Sb Sb Zn Sn Sb Sb Zn Sn Sb Sb Zn Sn Sb Sb Zn Sn Sb", "substrate_atoms": 165, "positions_from_the_learned_potential_A": [[-8.1, 5.44, 7.37], [-6.11, 1.15, 7.24], [-6.02, 2.57, 8.22], [-4.11, 2.9, 8.03], [-6.1, 7.04, 8.09], [-8.06, 0.02, 8.67], [-6.12, 4.55, 8.83], [-6.03, 6.31, 9.8], [-4.11, 6.26, 9.84], [-6.1, 1.81, 9.88], [-8.07, 3.61, 10.77], [-6.12, 8.04, 10.72], [-5.96, 0.86, 11.64], [-4.14, 0.89, 11.6], [-6.1, 5.32, 11.64], [-8.06, 7.11, 12.51], [-6.1, 2.67, 12.51], [-5.99, 4.45, 13.4], [-4.12, 4.45, 13.4], [-6.1, 0.0, 13.4], [-8.06, 1.78, 14.29], [-6.1, 6.22, 14.29], [-5.99, 8.0, 15.18], [-4.12, 8.0, 15.18], [-6.1, 3.56, 15.18], [-8.06, 5.33, 16.07], [-6.1, 0.89, 16.07], [-5.99, 2.67, 16.96], [-4.12, 2.67, 16.96], [-6.1, 7.11, 16.96], [-8.06, 0.0, 17.85], [-6.1, 4.45, 17.85], [-5.99, 6.22, 18.73], [-4.12, 6.22, 18.73], [-6.1, 1.78, 18.73], [-8.06, 3.56, 19.62], [-6.1, 8.0, 19.62], [-5.99, 0.89, 20.51], [-4.12, 0.89, 20.51], [-6.1, 5.33, 20.51], [-8.05, 7.16, 21.41], [-6.1, 2.7, 21.44], [-5.99, 4.5, 22.27], [-4.15, 4.45, 22.36], [-6.1, 0.02, 22.25], [-8.09, 1.71, 23.07], [-6.11, 6.18, 23.23], [-6.05, 7.94, 24.18], [-4.2, 7.98, 24.12], [-6.23, 3.6, 24.19], [-8.16, 5.37, 25.16], [-6.16, 0.92, 24.87], [-6.08, 2.49, 25.63], [-4.2, 2.8, 25.72], [-6.27, 7.13, 25.87], [-4.06, 5.44, 7.37], [-2.07, 1.15, 7.24], [-1.98, 2.57, 8.22], [-0.07, 2.9, 8.03], [-2.06, 7.04, 8.09], [-4.03, 0.02, 8.67], [-2.08, 4.55, 8.83], [-1.99, 6.31, 9.8], [-0.08, 6.26, 9.84], [-2.06, 1.81, 9.88], [-4.03, 3.61, 10.77], [-2.08, 8.04, 10.72], [-1.92, 0.86, 11.64], [-0.1, 0.89, 11.6], [-2.07, 5.32, 11.64], [-4.03, 7.11, 12.51], [-2.06, 2.67, 12.51], [-1.95, 4.45, 13.4], [-0.08, 4.45, 13.4], [-2.06, 0.0, 13.4], [-4.03, 1.78, 14.29], [-2.06, 6.22, 14.29], [-1.95, 8.0, 15.18], [-0.08, 8.0, 15.18], [-2.06, 3.56, 15.18], [-4.03, 5.33, 16.07], [-2.06, 0.89, 16.07], [-1.95, 2.67, 16.96], [-0.08, 2.67, 16.96], [-2.06, 7.11, 16.96], [-4.03, 0.0, 17.85], [-2.06, 4.45, 17.85], [-1.95, 6.22, 18.73], [-0.08, 6.22, 18.73], [-2.06, 1.78, 18.73], [-4.03, 3.56, 19.62], [-2.06, 8.0, 19.62], [-1.95, 0.89, 20.51], [-0.08, 0.89, 20.51], [-2.06, 5.33, 20.51], [-4.01, 7.15, 21.45], [-2.07, 2.73, 21.43], [-1.94, 4.48, 22.25], [-0.08, 4.43, 22.35], [-2.06, 0.06, 22.25], [-4.06, 1.67, 23.07], [-2.05, 6.22, 23.26], [-1.82, 7.98, 24.29], [-0.04, 8.02, 24.02], [-2.05, 3.56, 24.12], [-4.01, 5.5, 25.02], [-1.99, 0.9, 24.95], [-2.4, 2.54, 25.6], [-1.4, 3.39, 26.82], [-1.8, 7.15, 25.93], [-0.03, 5.44, 7.37], [-10.15, 1.15, 7.24], [-10.06, 2.57, 8.22], [-8.14, 2.9, 8.03], [-10.14, 7.04, 8.09], [-12.1, 0.02, 8.67], [-10.16, 4.55, 8.83], [-10.07, 6.31, 9.8], [-8.15, 6.26, 9.84], [-10.14, 1.81, 9.88], [-12.1, 3.61, 10.77], [-10.16, 8.04, 10.72], [-10.0, 0.86, 11.64], [-8.17, 0.89, 11.6], [-10.14, 5.32, 11.64], [-12.1, 7.11, 12.51], [-10.14, 2.67, 12.51], [-10.03, 4.45, 13.4], [-8.16, 4.45, 13.4], [-10.14, 0.0, 13.4], [-12.1, 1.78, 14.29], [-10.14, 6.22, 14.29], [-10.03, 8.0, 15.18], [-8.16, 8.0, 15.18], [-10.14, 3.56, 15.18], [-12.1, 5.33, 16.07], [-10.14, 0.89, 16.07], [-10.03, 2.67, 16.96], [-8.16, 2.67, 16.96], [-10.14, 7.11, 16.96], [-12.1, 0.0, 17.85], [-10.14, 4.45, 17.85], [-10.03, 6.22, 18.73], [-8.16, 6.22, 18.73], [-10.14, 1.78, 18.73], [-12.1, 3.56, 19.62], [-10.14, 8.0, 19.62], [-10.03, 0.89, 20.51], [-8.16, 0.89, 20.51], [-10.14, 5.33, 20.51], [-0.0, 7.18, 21.43], [-10.16, 2.71, 21.48], [-10.03, 4.55, 22.16], [-8.2, 4.43, 22.36], [-10.15, 0.04, 22.2], [-12.06, 1.73, 23.19], [-10.18, 6.12, 23.17], [-9.99, 7.91, 24.22], [-8.13, 7.91, 23.96], [-10.23, 3.48, 24.8], [-0.02, 5.3, 25.01], [-9.92, 0.86, 24.92], [-9.7, 2.26, 25.98], [-7.91, 2.68, 26.28], [-10.12, 7.01, 25.68], [-7.98, 7.45, 48.7], [-3.19, 5.22, 47.94], [-3.24, 0.63, 47.98], [-1.86, 7.29, 48.76], [-5.18, 5.0, 46.28], [-6.81, 2.92, 46.35], [-6.68, 7.36, 46.2], [-5.2, 0.85, 46.03], [-2.12, 7.48, 44.07], [-3.66, 0.7, 43.93], [-9.72, 0.7, 43.93], [-8.19, 7.25, 43.81], [-5.16, 0.58, 41.78], [-6.69, 7.36, 41.66], [-6.7, 2.92, 41.66], [-5.16, 5.26, 41.54], [-8.19, 7.48, 39.52], [-3.66, 5.14, 39.4], [-3.66, 0.7, 39.4], [-2.13, 7.25, 39.28], [-5.16, 5.03, 37.25], [-6.69, 2.92, 37.13], [-6.7, 7.36, 37.13], [-5.16, 0.81, 37.01], [-2.13, 7.48, 34.99], [-3.66, 0.7, 34.87], [-9.72, 0.7, 34.87], [-8.19, 7.25, 34.75], [-5.18, 0.58, 32.78], [-6.76, 7.41, 32.53], [-6.7, 2.92, 32.61], [-5.21, 5.3, 32.53], [-8.05, 7.58, 30.25], [-9.89, 0.56, 30.2], [-3.63, 0.7, 30.44], [-2.11, 7.26, 30.06], [-4.98, 4.81, 28.21], [-6.49, 2.74, 28.62], [-6.17, 7.26, 27.97], [-4.78, 0.78, 27.91], [-1.93, 3.0, 48.7], [-9.25, 0.77, 47.94], [-9.3, 5.08, 47.98], [-7.92, 2.84, 48.76], [-11.23, 0.55, 46.28], [-0.75, 7.36, 46.35], [-0.62, 2.92, 46.2], [-11.26, 5.29, 46.03], [-8.18, 3.03, 44.07], [-9.72, 5.14, 43.93], [-3.66, 5.14, 43.93], [-2.13, 2.8, 43.81], [-11.22, 5.03, 41.78], [-0.63, 2.92, 41.66], [-0.64, 7.36, 41.66], [-11.22, 0.81, 41.54], [-2.13, 3.04, 39.52], [-9.72, 0.7, 39.4], [-9.72, 5.14, 39.4], [-8.19, 2.8, 39.28], [-11.22, 0.58, 37.25], [-0.63, 7.36, 37.13], [-0.64, 2.92, 37.13], [-11.22, 5.26, 37.01], [-8.19, 3.04, 34.99], [-9.72, 5.14, 34.87], [-3.66, 5.14, 34.87], [-2.13, 2.8, 34.75], [-11.21, 5.06, 32.76], [-0.56, 2.9, 32.66], [-0.7, 7.34, 32.53], [-11.22, 0.75, 32.47], [-2.18, 3.08, 30.67], [-3.7, 5.18, 30.41], [-9.59, 5.26, 30.46], [-8.36, 2.72, 30.36], [-11.2, 0.72, 27.96], [-0.78, 7.52, 27.6], [-0.36, 3.1, 28.55], [-10.97, 5.38, 28.11]], "relaxed_positions_A": [[-8.1, 5.44, 7.37], [-6.11, 1.15, 7.24], [-6.02, 2.57, 8.22], [-4.11, 2.9, 8.03], [-6.1, 7.04, 8.09], [-8.06, 0.02, 8.67], [-6.12, 4.55, 8.83], [-6.03, 6.31, 9.8], [-4.11, 6.26, 9.84], [-6.1, 1.81, 9.88], [-8.07, 3.61, 10.77], [-6.12, 8.04, 10.72], [-5.96, 0.86, 11.64], [-4.14, 0.89, 11.6], [-6.1, 5.32, 11.64], [-8.06, 7.11, 12.51], [-6.1, 2.67, 12.51], [-5.99, 4.45, 13.4], [-4.12, 4.45, 13.4], [-6.1, 0.0, 13.4], [-8.06, 1.78, 14.29], [-6.1, 6.22, 14.29], [-5.99, 8.0, 15.18], [-4.12, 8.0, 15.18], [-6.1, 3.56, 15.18], [-8.06, 5.33, 16.07], [-6.1, 0.89, 16.07], [-5.99, 2.67, 16.96], [-4.12, 2.67, 16.96], [-6.1, 7.11, 16.96], [-8.06, 0.0, 17.85], [-6.1, 4.45, 17.85], [-5.99, 6.22, 18.73], [-4.12, 6.22, 18.73], [-6.1, 1.78, 18.73], [-8.06, 3.56, 19.62], [-6.1, 8.0, 19.62], [-5.99, 0.89, 20.51], [-4.12, 0.89, 20.51], [-6.1, 5.33, 20.51], [-8.05, 7.16, 21.42], [-6.1, 2.7, 21.43], [-5.99, 4.5, 22.28], [-4.15, 4.44, 22.37], [-6.1, 0.03, 22.23], [-8.08, 1.72, 23.07], [-6.1, 6.18, 23.23], [-6.05, 7.94, 24.2], [-4.2, 7.98, 24.1], [-6.23, 3.6, 24.21], [-8.15, 5.36, 25.17], [-6.17, 0.93, 24.85], [-6.08, 2.49, 25.65], [-4.18, 2.8, 25.68], [-6.27, 7.15, 25.87], [-4.06, 5.44, 7.37], [-2.07, 1.15, 7.24], [-1.98, 2.57, 8.22], [-0.07, 2.9, 8.03], [-2.06, 7.04, 8.09], [-4.03, 0.02, 8.67], [-2.08, 4.55, 8.83], [-1.99, 6.31, 9.8], [-0.08, 6.26, 9.84], [-2.06, 1.81, 9.88], [-4.03, 3.61, 10.77], [-2.08, 8.04, 10.72], [-1.92, 0.86, 11.64], [-0.1, 0.89, 11.6], [-2.07, 5.32, 11.64], [-4.03, 7.11, 12.51], [-2.06, 2.67, 12.51], [-1.95, 4.45, 13.4], [-0.08, 4.45, 13.4], [-2.06, 0.0, 13.4], [-4.03, 1.78, 14.29], [-2.06, 6.22, 14.29], [-1.95, 8.0, 15.18], [-0.08, 8.0, 15.18], [-2.06, 3.56, 15.18], [-4.03, 5.33, 16.07], [-2.06, 0.89, 16.07], [-1.95, 2.67, 16.96], [-0.08, 2.67, 16.96], [-2.06, 7.11, 16.96], [-4.03, 0.0, 17.85], [-2.06, 4.45, 17.85], [-1.95, 6.22, 18.73], [-0.08, 6.22, 18.73], [-2.06, 1.78, 18.73], [-4.03, 3.56, 19.62], [-2.06, 8.0, 19.62], [-1.95, 0.89, 20.51], [-0.08, 0.89, 20.51], [-2.06, 5.33, 20.51], [-4.01, 7.16, 21.46], [-2.07, 2.72, 21.41], [-1.93, 4.47, 22.26], [-0.07, 4.42, 22.34], [-2.06, 0.07, 22.23], [-4.06, 1.67, 23.07], [-2.04, 6.21, 23.24], [-1.83, 7.97, 24.31], [-0.03, 8.01, 24.01], [-2.02, 3.55, 24.11], [-3.99, 5.5, 25.03], [-1.96, 0.9, 24.95], [-2.39, 2.54, 25.6], [-1.44, 3.42, 26.82], [-1.8, 7.13, 25.92], [-0.03, 5.44, 7.37], [-10.15, 1.15, 7.24], [-10.06, 2.57, 8.22], [-8.14, 2.9, 8.03], [-10.14, 7.04, 8.09], [-12.1, 0.02, 8.67], [-10.16, 4.55, 8.83], [-10.07, 6.31, 9.8], [-8.15, 6.26, 9.84], [-10.14, 1.81, 9.88], [-12.1, 3.61, 10.77], [-10.16, 8.04, 10.72], [-10.0, 0.86, 11.64], [-8.17, 0.89, 11.6], [-10.14, 5.32, 11.64], [-12.1, 7.11, 12.51], [-10.14, 2.67, 12.51], [-10.03, 4.45, 13.4], [-8.16, 4.45, 13.4], [-10.14, 0.0, 13.4], [-12.1, 1.78, 14.29], [-10.14, 6.22, 14.29], [-10.03, 8.0, 15.18], [-8.16, 8.0, 15.18], [-10.14, 3.56, 15.18], [-12.1, 5.33, 16.07], [-10.14, 0.89, 16.07], [-10.03, 2.67, 16.96], [-8.16, 2.67, 16.96], [-10.14, 7.11, 16.96], [-12.1, 0.0, 17.85], [-10.14, 4.45, 17.85], [-10.03, 6.22, 18.73], [-8.16, 6.22, 18.73], [-10.14, 1.78, 18.73], [-12.1, 3.56, 19.62], [-10.14, 8.0, 19.62], [-10.03, 0.89, 20.51], [-8.16, 0.89, 20.51], [-10.14, 5.33, 20.51], [-0.01, 7.18, 21.44], [-10.16, 2.7, 21.47], [-10.03, 4.54, 22.17], [-8.2, 4.42, 22.36], [-10.14, 0.04, 22.19], [-12.05, 1.72, 23.2], [-10.17, 6.12, 23.16], [-9.99, 7.9, 24.22], [-8.12, 7.9, 23.95], [-10.24, 3.45, 24.79], [-0.02, 5.31, 25.01], [-9.91, 0.85, 24.92], [-9.69, 2.24, 25.98], [-7.91, 2.68, 26.27], [-10.12, 7.0, 25.67], [-8.02, 7.45, 48.73], [-3.22, 5.22, 47.97], [-3.27, 0.64, 48.01], [-1.9, 7.29, 48.79], [-5.21, 5.0, 46.32], [-6.85, 2.92, 46.39], [-6.71, 7.37, 46.23], [-5.24, 0.85, 46.06], [-2.16, 7.48, 44.1], [-3.7, 0.7, 43.96], [-9.76, 0.7, 43.96], [-8.22, 7.25, 43.84], [-5.19, 0.59, 41.81], [-6.72, 7.37, 41.7], [-6.73, 2.92, 41.69], [-5.19, 5.26, 41.58], [-8.22, 7.49, 39.55], [-3.7, 5.15, 39.43], [-3.7, 0.7, 39.43], [-2.16, 7.25, 39.31], [-5.19, 5.03, 37.28], [-6.72, 2.92, 37.17], [-6.73, 7.37, 37.16], [-5.19, 0.82, 37.05], [-2.17, 7.49, 35.02], [-3.7, 0.7, 34.9], [-9.76, 0.7, 34.9], [-8.22, 7.25, 34.78], [-5.21, 0.56, 32.8], [-6.79, 7.42, 32.56], [-6.73, 2.91, 32.65], [-5.25, 5.3, 32.55], [-8.09, 7.64, 30.25], [-9.96, 0.59, 30.19], [-3.64, 0.68, 30.49], [-2.12, 7.24, 30.07], [-5.02, 4.78, 28.16], [-6.5, 2.71, 28.67], [-6.21, 7.26, 28.01], [-4.78, 0.77, 27.94], [-1.96, 3.01, 48.73], [-9.28, 0.78, 47.97], [-9.33, 5.08, 48.01], [-7.95, 2.85, 48.79], [-11.27, 0.56, 46.32], [-0.79, 7.37, 46.39], [-0.66, 2.92, 46.23], [-11.29, 5.3, 46.06], [-8.21, 3.04, 44.1], [-9.75, 5.15, 43.96], [-3.7, 5.15, 43.96], [-2.16, 2.81, 43.84], [-11.25, 5.03, 41.81], [-0.66, 2.92, 41.7], [-0.67, 7.37, 41.69], [-11.25, 0.82, 41.58], [-2.17, 3.04, 39.55], [-9.75, 0.7, 39.43], [-9.76, 5.15, 39.43], [-8.22, 2.81, 39.31], [-11.25, 0.59, 37.28], [-0.66, 7.37, 37.17], [-0.67, 2.92, 37.16], [-11.25, 5.26, 37.05], [-8.22, 3.04, 35.02], [-9.75, 5.15, 34.9], [-3.7, 5.15, 34.9], [-2.16, 2.81, 34.78], [-11.23, 5.05, 32.77], [-0.59, 2.9, 32.69], [-0.72, 7.34, 32.58], [-11.25, 0.75, 32.49], [-2.24, 3.1, 30.7], [-3.76, 5.2, 30.42], [-9.59, 5.29, 30.5], [-8.38, 2.72, 30.37], [-11.26, 0.72, 27.9], [-0.77, 7.45, 27.65], [-0.43, 3.07, 28.59], [-11.0, 5.33, 28.13]], "largest_force_eV_per_A": 0.021}, "notes_on_the_results": {"warnings": ["r²SCAN all but closes ZnSnSb₂'s gap, so its edges are less sure.", "In r²SCAN's narrower gaps the two crystals' bands overlap, so charge that passes between them may make the offsets too small.", "The joined cell has rearranged, moving an atom of O in BaTiO₃ by 1.8 Å, and another search could end elsewhere."]}, "run_times": ["structure search with the learned potential PET-MAD and D3 (245 atoms): 1,091 s on 16 vCPUs (AMD EPYC).", "r²SCAN+rVV10 potentials and edges of a bulk crystal in our DFT code, 2 runs (5 to 8 atoms): 7 to 10 s each on 16 vCPUs (AMD EPYC, Intel Xeon).", "HSE06 band edges of a bulk crystal in our DFT code, 2 runs (5 to 8 atoms): 14 to 34 s each on 16 vCPUs (Intel Xeon).", "r²SCAN+rVV10 relaxation of a slab in our DFT code, 5 runs (80 to 245 atoms): 119 to 1,913 s each on 16 vCPUs (AMD EPYC, Intel Xeon).", "r²SCAN+rVV10 single point of a slab in our DFT code, 2 runs (245 atoms): 260 to 319 s each on 60 vCPUs (Intel Xeon).", "r²SCAN+rVV10 single point of a slab in our DFT code, 3 runs (80 to 165 atoms): 70 to 215 s each on 16 vCPUs (AMD EPYC)."]}